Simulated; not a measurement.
{"material": "Pnma SrY₂O₄(100) on I-42d CaGeN₂(110)", "family": "junctions of semiconductors and insulators", "design": {"substrate": "CaGeN2", "film": "SrY2O4", "fit": 1}, "method": "One abrupt interface between two stoichiometric slabs in vacuum, at 0 K, with the film strained to the substrate. Indices are on the axes of each space group's standard setting. Each crystal was relaxed beforehand in r²SCAN+rVV10 in VASP. The learned potential PET-MAD ranked its faces and endings, and with D3 chose the arrangement, and but for magnetic metals and some other magnets set the film's thinning and inner displacements and each slab's far face, which DFT holds as they are. r²SCAN+rVV10 in our DFT code (PAW, 480 eV, dipole correction) relaxed up to 6 Å on each side of the interface, and the same atoms of each slab alone, for up to three pairs of endings. The values are those of the pair with the highest work of separation less the cost of its two cuts, which is the potential's less what the bare slabs gain in DFT. Band edges are those of the unstrained bulk crystals in HSE06, plus any spin–orbit shift from r²SCAN in VASP, lined up by the atoms' potentials in each slab's middle, and followed to the interface along any field there.", "check_against_measurements": {"summary": "The valence offsets were compared with published measurements on 103 pairs, whatever face was measured, and the conduction offsets on 40, many of them derived from measured gaps. They were 0.91 and 0.93 eV off (root mean square). Half of the valence offsets were within 0.38 eV, but 19 missed by over 1 eV, and the worst by 3.9 eV. Sorted afterwards, those with a face that is said to be made neutral by a partly filled plane, or with a warning of a field, did no better than predicting no change, and those with a gap of over 6 eV were about 1.2 eV off. The work and the dipole are unchecked. About a fifth of the library was added after this comparison: most of its magnets, ordered alloys and semimetals, every crystal of over 24 atoms, and those with Pr, Nd or a noble gas.", "properties": {"valence offset": {"bar": "missed, with a mean error in a change of 0.92 eV, against a bar of 0.35 and 1.76 for predicting no change", "least_change_taken_as_resolved": "0.95 eV"}, "conduction offset": {"bar": "missed, with a mean error in a change of 0.70 eV, against a bar of 0.35 and 1.42 for predicting no change", "least_change_taken_as_resolved": "0.95 eV"}}}, "warnings": ["Only those faces of SrY₂O₄ that have small cells were tried, so it may have one of lower energy.", "Nothing tests how far the two crystals would react in time, or whether this interface could be grown. Other faces, endings or oxygen contents can give very different values."], "caution": "Some of these results are doubtful; see the notes after them.", "substrate": {"formula": "CaGeN2", "space_group": "I-42d", "lattice_lengths_A": [5.435, 5.435, 7.067], "face": "(110)", "cells_in_the_ending": 1, "outer_planes_before_relaxing": "N, CaGe at 0.3 Å, N at 0.6 Å, N at 1.9 Å", "on_the_relaxed_bare_face": "each element's outermost atom lies at a depth of 0.0 Å for N, 0.1 Å for Ca and 0.6 Å for Ge", "hse06_gap_eV": 4.01, "r2scan_rvv10_gap_without_spin_orbit_coupling_eV": 3.28, "spin_orbit_coupling_included": true, "bare_ionisation_energy_eV": 5.05, "bare_electron_affinity_eV": 1.04}, "film": {"formula": "SrY2O4", "space_group": "Pnma", "lattice_lengths_A": [10.03, 3.404, 11.889], "face": "(100)", "cells_in_the_ending": 1, "outer_planes_before_relaxing": "Sr, O at 0.4 Å, O at 1.2 Å, Y₂O at 1.7 Å (the cut goes through a plane of Sr₂, and leaves it partly filled, with Sr)", "on_the_relaxed_bare_face": "each element's outermost atom lies at a depth of 0.0 Å for Sr, 0.2 Å for O and 1.4 Å for Y", "note": "The lattice lengths are the unstrained crystal's, and the bare levels the strained film's.", "hse06_gap_eV": 5.3, "r2scan_rvv10_gap_without_spin_orbit_coupling_eV": 4.25, "spin_orbit_coupling_included": true, "bare_ionisation_energy_eV": 4.98, "bare_electron_affinity_eV": -0.32}, "fit": "2 cells of SrY₂O₄(100) on 3 of CaGeN₂(110), with [010] along [001], in 81.5 Å² and 232 atoms; the film is strained by +3.8% and −3.0% in the plane and −0.6% along its normal", "values": {"valence_offset_eV": -1.47, "conduction_offset_eV": -0.18, "work_of_separation_J_per_m2": 1.28, "shortest_distance_across_A": 1.93, "interface_dipole_eV": -1.54, "alignment": "staggered (type II), with the lower conduction edge in SrY₂O₄ and the higher valence edge in CaGeN₂"}, "standard_errors": {}, "definitions": {"valence_offset_eV": "The film's valence edge less the substrate's.", "conduction_offset_eV": "The film's conduction edge less the substrate's.", "work_of_separation_J_per_m2": "The energy to part the interface into two relaxed slabs, with the film still strained.", "shortest_distance_across_A": "The shortest distance between an atom of the substrate and one of the film.", "interface_dipole_eV": "How far joining raises the film's levels against the substrate's, from where a common vacuum level puts them."}, "search": ["the learned potential PET-MAD, with D3's dispersion, relaxed 32 placings, and has a work of separation of 1.33 J/m² for this one", "CaGeN₂ ends, before relaxing and in one cell of its face, in N, CaGe at 0.3 Å, N at 0.6 Å, N at 1.9 Å", "SrY₂O₄ ends, before relaxing and in one cell of its face, in Sr, O at 0.4 Å, O at 1.2 Å, Y₂O at 1.7 Å (the cut goes through a plane of Sr₂, and leaves it partly filled, with Sr)"], "other_endings": [], "bonding": "shortest distance across 1.93 Å (O–Ge, the film's atom first); contacts within 1.17 times their covalent radii and 0.7 Å of both atoms' shortest: O–Ge 1.2 per nm² at 1.93 Å, O–Ca 4.9 per nm² at 2.20–2.61 Å, Sr–N 4.9 per nm² at 2.36–3.03 Å, Y–N 2.5 per nm² at 2.46–2.97 Å, Sr–Ca 1.2 per nm² at 3.18 Å", "structure": {"cell_A": [[4.783, 5.202, 0.0], [-10.879, 5.202, 0.0], [0.0, 0.0, 51.84]], "symbols": "N Ca Ge N N Ca Ge N N Ca Ge N N Ca Ge N N Ca Ge N N Ca Ge N N Ca Ge N N Ca Ge N N Ca Ge N N Ca Ge N N Ca Ge N N Ca Ge N N Ca Ge N N Ca Ge N N Ca Ge N N Ca Ge N N Ca Ge N N Ca Ge N N Ca Ge N N Ca Ge N N Ca Ge N N Ca Ge N N Ca Ge N N Ca Ge N N Ca Ge N N Ca Ge N N Ca Ge N N Ca Ge N N Ca Ge N N Ca Ge N Sr O O Y Y O O O O Y Y O O Sr Sr O O Y Y O O O O Y Y O O Sr Sr O O Y Y O O O O Y Y O O Sr Sr O O Y Y O O O O Y Y O O Sr Sr O O Y Y O O O O Y Y O O Sr Sr O O Y Y O O O O Y Y O O Sr Sr O O Y Y O O O O Y Y O O Sr Sr O O Y Y O O O O Y Y O O Sr", "substrate_atoms": 120, "positions_from_the_learned_potential_A": [[-6.43, 5.14, 6.55], [-6.0, 7.64, 6.67], [-2.82, 5.35, 7.18], [-3.8, 6.9, 7.28], [-8.61, 4.33, 8.58], [-5.53, 5.26, 8.77], [-3.28, 7.8, 8.83], [-1.48, 7.37, 9.07], [-4.1, 7.34, 10.43], [-2.99, 5.22, 10.76], [-5.88, 7.81, 10.71], [-6.02, 4.35, 11.02], [-1.03, 6.95, 12.33], [-3.27, 7.8, 12.63], [-5.66, 5.2, 12.63], [-9.09, 4.76, 12.94], [-6.48, 4.76, 14.25], [-5.88, 7.8, 14.55], [-3.05, 5.2, 14.55], [-3.64, 6.95, 14.86], [-8.64, 4.35, 16.17], [-5.66, 5.2, 16.48], [-3.27, 7.8, 16.48], [-1.48, 7.36, 16.78], [-4.09, 7.36, 18.09], [-3.05, 5.2, 18.4], [-5.88, 7.8, 18.4], [-6.03, 4.35, 18.7], [-0.99, 6.98, 20.02], [-3.15, 7.88, 20.31], [-5.68, 5.15, 20.35], [-9.12, 4.76, 20.6], [-6.57, 4.54, 21.91], [-5.7, 7.91, 22.18], [-3.01, 5.18, 22.23], [-3.54, 6.91, 22.53], [-4.17, 9.35, 23.74], [-5.58, 5.06, 24.12], [-3.01, 7.95, 23.89], [-1.44, 7.91, 24.71], [4.01, 5.14, 6.55], [-0.34, 2.44, 6.67], [-8.04, 5.35, 7.18], [-9.02, 6.9, 7.28], [1.84, 4.33, 8.58], [-10.75, 5.26, 8.77], [2.38, 2.59, 8.83], [-6.7, 7.37, 9.07], [1.56, 2.14, 10.43], [-8.22, 5.22, 10.76], [-0.22, 2.61, 10.71], [-6.46, 9.55, 11.02], [-6.25, 6.95, 12.33], [2.39, 2.6, 12.63], [-0.0, 0.0, 12.63], [1.35, 4.76, 12.94], [3.96, 4.76, 14.25], [-0.22, 2.6, 14.55], [-8.27, 5.2, 14.55], [-8.86, 6.95, 14.86], [1.8, 4.35, 16.17], [-0.0, 0.0, 16.48], [2.39, 2.6, 16.48], [-6.7, 7.36, 16.78], [1.57, 2.16, 18.09], [-8.27, 5.2, 18.4], [-0.22, 2.6, 18.4], [-6.47, 9.55, 18.7], [-6.27, 6.9, 20.02], [-8.46, 7.78, 20.35], [-0.02, 0.02, 20.3], [1.3, 4.74, 20.6], [3.86, 4.61, 21.8], [-0.05, 3.01, 22.21], [-8.32, 5.18, 22.23], [-9.19, 6.79, 22.62], [1.77, 4.35, 23.76], [-0.21, 0.34, 23.9], [-8.4, 7.86, 23.95], [-6.79, 7.04, 23.99], [-1.21, 5.14, 6.55], [-0.78, 7.64, 6.67], [2.4, 5.35, 7.18], [-3.36, 1.7, 7.28], [-3.39, 4.33, 8.58], [-0.31, 5.26, 8.77], [-2.84, 2.59, 8.83], [-1.04, 2.17, 9.07], [-3.66, 2.14, 10.43], [2.23, 5.22, 10.76], [-5.44, 2.61, 10.71], [-0.8, 4.35, 11.02], [-0.59, 1.74, 12.33], [-2.83, 2.6, 12.63], [-0.44, 5.2, 12.63], [-3.87, 4.76, 12.94], [-1.26, 4.76, 14.25], [-5.44, 2.6, 14.55], [2.17, 5.2, 14.55], [-3.2, 1.74, 14.86], [-3.42, 4.35, 16.17], [-0.44, 5.2, 16.48], [-2.83, 2.6, 16.48], [-1.04, 2.16, 16.78], [-3.65, 2.16, 18.09], [2.17, 5.2, 18.4], [-5.44, 2.6, 18.4], [-0.81, 4.35, 18.7], [-0.59, 1.77, 20.03], [-2.8, 2.64, 20.27], [-0.45, 5.24, 20.28], [-3.88, 4.76, 20.65], [-1.23, 4.93, 21.95], [-0.56, 7.51, 22.38], [2.16, 5.21, 22.17], [-3.02, 1.8, 22.47], [-3.42, 4.33, 23.87], [-0.14, 4.75, 25.29], [-2.46, 2.8, 23.88], [-0.84, 2.57, 24.5], [-0.61, 5.21, 45.29], [-0.68, 7.67, 45.06], [1.78, 5.41, 44.36], [-2.61, 7.05, 43.85], [-0.71, 0.5, 43.58], [-4.18, 8.49, 43.58], [-9.63, 6.3, 42.95], [-1.08, 5.64, 42.87], [-6.38, 3.31, 42.28], [0.92, 6.2, 42.23], [-8.05, 4.84, 42.3], [-1.52, 1.24, 41.73], [-5.03, 9.27, 40.83], [0.84, 1.48, 40.44], [-2.32, 6.78, 40.51], [0.44, 6.64, 40.12], [-6.95, 3.84, 39.27], [-0.21, 4.84, 38.82], [-4.5, 8.77, 38.71], [-0.97, 0.75, 38.69], [-8.95, 5.66, 38.12], [-1.68, 6.19, 37.85], [1.23, 5.91, 37.28], [-6.13, 3.09, 37.26], [0.47, 1.82, 37.15], [-3.67, 8.02, 36.71], [4.62, 5.21, 35.86], [-8.34, 5.13, 35.48], [-0.51, 5.13, 35.5], [-0.82, 7.81, 35.13], [1.77, 5.42, 34.28], [-2.58, 7.02, 33.83], [-0.69, 0.48, 33.73], [-4.21, 8.51, 33.71], [-9.51, 6.19, 33.13], [-1.11, 5.66, 32.87], [-6.41, 3.35, 32.29], [0.95, 6.17, 32.27], [-8.04, 4.83, 32.17], [-1.51, 1.24, 31.72], [-5.02, 9.26, 30.9], [0.74, 1.57, 30.46], [-2.24, 6.74, 30.53], [0.46, 6.65, 30.12], [-6.97, 3.87, 29.26], [-0.24, 4.84, 28.82], [-4.46, 8.82, 28.81], [-1.09, 0.76, 28.66], [-8.96, 5.73, 28.17], [-1.74, 6.29, 28.04], [1.08, 5.79, 27.15], [-6.13, 3.0, 27.15], [0.25, 1.84, 27.11], [-3.62, 8.03, 26.84], [4.63, 5.11, 26.05], [-8.24, 5.35, 25.83], [-3.0, 2.61, 45.29], [-3.07, 5.07, 45.06], [-0.61, 2.81, 44.36], [-5.0, 4.44, 43.85], [1.68, 3.1, 43.58], [-6.57, 5.89, 43.58], [-7.24, 8.9, 42.95], [-3.47, 3.04, 42.87], [-3.99, 5.91, 42.28], [-1.47, 3.6, 42.23], [-5.66, 7.44, 42.3], [0.87, 3.84, 41.73], [-7.42, 6.67, 40.83], [3.23, 4.08, 40.44], [-4.71, 4.18, 40.51], [-1.95, 4.04, 40.12], [-4.56, 6.44, 39.27], [-2.6, 2.24, 38.82], [-6.89, 6.17, 38.71], [1.42, 3.35, 38.69], [-6.55, 8.27, 38.12], [-4.07, 3.59, 37.85], [-1.16, 3.31, 37.28], [-3.74, 5.69, 37.26], [2.86, 4.42, 37.15], [-6.07, 5.42, 36.71], [2.22, 2.61, 35.86], [-5.95, 7.73, 35.48], [-2.9, 2.53, 35.5], [-3.21, 5.21, 35.13], [-0.62, 2.82, 34.28], [-4.97, 4.42, 33.83], [1.7, 3.09, 33.73], [-6.6, 5.91, 33.71], [-7.12, 8.79, 33.13], [-3.5, 3.06, 32.87], [-4.02, 5.95, 32.29], [-1.45, 3.57, 32.27], [-5.65, 7.44, 32.17], [0.89, 3.84, 31.72], [-7.39, 6.65, 30.88], [3.14, 4.17, 30.5], [-4.64, 4.09, 30.54], [-2.01, 4.02, 30.12], [-4.54, 6.42, 29.28], [-2.7, 2.28, 28.66], [-6.85, 6.15, 28.82], [1.38, 3.34, 28.7], [-6.57, 8.27, 28.23], [-4.23, 3.67, 28.01], [-1.19, 3.45, 27.34], [-3.7, 5.65, 27.41], [2.78, 4.41, 27.21], [-5.91, 5.48, 26.62], [2.02, 2.58, 25.81], [-5.75, 7.97, 25.89]], "relaxed_positions_A": [[-6.43, 5.14, 6.55], [-6.0, 7.64, 6.67], [-2.82, 5.35, 7.18], [-3.8, 6.9, 7.28], [-8.61, 4.33, 8.58], [-5.53, 5.26, 8.77], [-3.28, 7.8, 8.83], [-1.48, 7.37, 9.07], [-4.1, 7.34, 10.43], [-2.99, 5.22, 10.76], [-5.88, 7.81, 10.71], [-6.02, 4.35, 11.02], [-1.03, 6.95, 12.33], [-3.27, 7.8, 12.63], [-5.66, 5.2, 12.63], [-9.09, 4.76, 12.94], [-6.48, 4.76, 14.25], [-5.88, 7.8, 14.55], [-3.05, 5.2, 14.55], [-3.64, 6.95, 14.86], [-8.64, 4.35, 16.17], [-5.66, 5.2, 16.48], [-3.27, 7.8, 16.48], [-1.48, 7.36, 16.78], [-4.09, 7.36, 18.09], [-3.05, 5.2, 18.4], [-5.88, 7.8, 18.4], [-6.03, 4.35, 18.7], [-0.98, 6.98, 20.02], [-3.14, 7.88, 20.31], [-5.68, 5.15, 20.35], [-9.12, 4.77, 20.6], [-6.58, 4.54, 21.91], [-5.69, 7.92, 22.19], [-3.01, 5.18, 22.23], [-3.52, 6.92, 22.53], [-4.17, 9.37, 23.74], [-5.59, 5.05, 24.12], [-3.01, 7.96, 23.89], [-1.45, 7.94, 24.71], [4.01, 5.14, 6.55], [-0.34, 2.44, 6.67], [-8.04, 5.35, 7.18], [-9.02, 6.9, 7.28], [1.84, 4.33, 8.58], [-10.75, 5.26, 8.77], [2.38, 2.59, 8.83], [-6.7, 7.37, 9.07], [1.56, 2.14, 10.43], [-8.22, 5.22, 10.76], [-0.22, 2.61, 10.71], [-6.46, 9.55, 11.02], [-6.25, 6.95, 12.33], [2.39, 2.6, 12.63], [0.0, 0.0, 12.63], [1.35, 4.76, 12.94], [3.96, 4.76, 14.25], [-0.22, 2.6, 14.55], [-8.27, 5.2, 14.55], [-8.86, 6.95, 14.86], [1.8, 4.35, 16.17], [0.0, 0.0, 16.48], [2.39, 2.6, 16.48], [-6.7, 7.36, 16.78], [1.57, 2.16, 18.09], [-8.27, 5.2, 18.4], [-0.22, 2.6, 18.4], [-6.47, 9.55, 18.7], [-6.27, 6.91, 20.03], [-8.45, 7.78, 20.35], [-0.02, 0.02, 20.3], [1.3, 4.74, 20.6], [3.87, 4.61, 21.8], [-0.05, 3.01, 22.21], [-8.33, 5.19, 22.23], [-9.19, 6.79, 22.62], [1.77, 4.36, 23.76], [-0.22, 0.34, 23.91], [-8.4, 7.86, 23.95], [-6.79, 7.05, 23.99], [-1.21, 5.14, 6.55], [-0.78, 7.64, 6.67], [2.4, 5.35, 7.18], [-3.36, 1.7, 7.28], [-3.39, 4.33, 8.58], [-0.31, 5.26, 8.77], [-2.84, 2.59, 8.83], [-1.04, 2.17, 9.07], [-3.66, 2.14, 10.43], [2.23, 5.22, 10.76], [-5.44, 2.61, 10.71], [-0.8, 4.35, 11.02], [-0.59, 1.74, 12.33], [-2.83, 2.6, 12.63], [-0.44, 5.2, 12.63], [-3.87, 4.76, 12.94], [-1.26, 4.76, 14.25], [-5.44, 2.6, 14.55], [2.17, 5.2, 14.55], [-3.2, 1.74, 14.86], [-3.42, 4.35, 16.17], [-0.44, 5.2, 16.48], [-2.83, 2.6, 16.48], [-1.04, 2.16, 16.78], [-3.65, 2.16, 18.09], [2.17, 5.2, 18.4], [-5.44, 2.6, 18.4], [-0.81, 4.35, 18.7], [-0.59, 1.77, 20.03], [-2.8, 2.64, 20.27], [-0.46, 5.24, 20.28], [-3.87, 4.77, 20.64], [-1.23, 4.94, 21.95], [-0.57, 7.5, 22.39], [2.16, 5.21, 22.17], [-3.01, 1.8, 22.47], [-3.42, 4.33, 23.87], [-0.13, 4.7, 25.31], [-2.47, 2.8, 23.89], [-0.84, 2.56, 24.49], [-0.6, 5.21, 45.31], [-0.67, 7.67, 45.07], [1.79, 5.41, 44.37], [-2.6, 7.04, 43.86], [-0.7, 0.5, 43.6], [-4.17, 8.49, 43.6], [-9.62, 6.3, 42.97], [-1.07, 5.64, 42.89], [-6.37, 3.31, 42.29], [0.93, 6.2, 42.24], [-8.04, 4.84, 42.31], [-1.51, 1.24, 41.75], [-5.02, 9.27, 40.84], [0.85, 1.48, 40.46], [-2.31, 6.78, 40.53], [0.45, 6.64, 40.13], [-6.94, 3.84, 39.28], [-0.2, 4.84, 38.83], [-4.49, 8.77, 38.73], [-0.96, 0.75, 38.71], [-8.94, 5.66, 38.13], [-1.67, 6.19, 37.87], [1.24, 5.91, 37.29], [-6.12, 3.09, 37.27], [0.48, 1.82, 37.17], [-3.66, 8.02, 36.72], [4.63, 5.21, 35.87], [-8.33, 5.13, 35.5], [-0.5, 5.13, 35.52], [-0.81, 7.81, 35.14], [1.78, 5.42, 34.3], [-2.57, 7.02, 33.85], [-0.68, 0.48, 33.74], [-4.2, 8.51, 33.72], [-9.5, 6.19, 33.15], [-1.1, 5.66, 32.89], [-6.4, 3.35, 32.31], [0.96, 6.17, 32.29], [-8.03, 4.83, 32.18], [-1.5, 1.23, 31.73], [-5.01, 9.26, 30.91], [0.75, 1.56, 30.48], [-2.22, 6.73, 30.54], [0.46, 6.65, 30.14], [-6.96, 3.86, 29.26], [-0.23, 4.84, 28.82], [-4.44, 8.82, 28.83], [-1.09, 0.76, 28.68], [-8.94, 5.72, 28.19], [-1.73, 6.28, 28.04], [1.1, 5.79, 27.18], [-6.11, 3.0, 27.16], [0.27, 1.82, 27.14], [-3.62, 8.03, 26.85], [4.64, 5.11, 26.06], [-8.24, 5.34, 25.84], [-2.99, 2.61, 45.31], [-3.06, 5.07, 45.07], [-0.6, 2.81, 44.37], [-4.99, 4.44, 43.86], [1.69, 3.1, 43.6], [-6.56, 5.88, 43.6], [-7.23, 8.9, 42.97], [-3.46, 3.04, 42.89], [-3.98, 5.91, 42.29], [-1.46, 3.6, 42.24], [-5.65, 7.44, 42.31], [0.88, 3.84, 41.75], [-7.41, 6.66, 40.84], [3.24, 4.08, 40.46], [-4.7, 4.18, 40.53], [-1.94, 4.03, 40.13], [-4.55, 6.44, 39.28], [-2.59, 2.24, 38.83], [-6.88, 6.17, 38.73], [1.43, 3.35, 38.71], [-6.54, 8.26, 38.13], [-4.06, 3.59, 37.87], [-1.15, 3.3, 37.29], [-3.73, 5.69, 37.27], [2.87, 4.42, 37.17], [-6.06, 5.42, 36.72], [2.23, 2.6, 35.87], [-5.94, 7.73, 35.5], [-2.89, 2.53, 35.52], [-3.2, 5.21, 35.14], [-0.61, 2.82, 34.3], [-4.96, 4.41, 33.85], [1.71, 3.08, 33.74], [-6.59, 5.9, 33.72], [-7.11, 8.79, 33.15], [-3.49, 3.06, 32.89], [-4.01, 5.95, 32.31], [-1.44, 3.57, 32.29], [-5.64, 7.43, 32.18], [0.9, 3.84, 31.73], [-7.38, 6.64, 30.89], [3.15, 4.16, 30.51], [-4.62, 4.08, 30.55], [-2.0, 4.02, 30.14], [-4.53, 6.42, 29.3], [-2.69, 2.29, 28.65], [-6.84, 6.15, 28.83], [1.39, 3.34, 28.72], [-6.56, 8.26, 28.25], [-4.22, 3.67, 28.02], [-1.17, 3.45, 27.35], [-3.69, 5.66, 27.42], [2.79, 4.4, 27.23], [-5.91, 5.48, 26.64], [2.01, 2.59, 25.81], [-5.76, 7.96, 25.9]], "largest_force_eV_per_A": 0.031}, "notes_on_the_results": {"warnings": ["SrY₂O₄'s bare levels, and so the dipole, are those of its partly filled plane, and may be far from a real surface's. So may the line-up, where the crystals hardly bond.", "The joined cell has rearranged, moving an atom of Ca in CaGeN₂ by 1.3 Å, and another search could end elsewhere."]}, "run_times": ["structure search with the learned potential PET-MAD and D3 (232 atoms): 518 s on 16 vCPUs (AMD EPYC).", "r²SCAN+rVV10 potentials and edges of a bulk crystal in our DFT code, 2 runs (8 to 28 atoms): 5 to 9 s each on 16 vCPUs (AMD EPYC).", "HSE06 band edges of a bulk crystal in our DFT code (8 atoms): 9 s on 16 vCPUs (Intel Xeon).", "HSE06 band edges of a bulk crystal in our DFT code (28 atoms): 7 s on 60 vCPUs (AMD EPYC).", "r²SCAN+rVV10 relaxation of a slab in our DFT code, 3 runs (112 to 232 atoms): 173 to 1,835 s each on 16 vCPUs (Intel Xeon).", "r²SCAN+rVV10 single point of a slab in our DFT code, 3 runs (112 to 232 atoms): 71 to 595 s each on 16 vCPUs (AMD EPYC, Intel Xeon)."]}